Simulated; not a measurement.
{"material": "Pnma TiSi(001) on P2₁/c LaTaO₄(011)", "family": "metals on semiconductors and insulators", "design": {"substrate": "LaTaO4", "film": "TiSi", "fit": 1}, "method": "One abrupt interface between two stoichiometric slabs in vacuum, at 0 K, with the film strained to the substrate. Indices are on the axes of each space group's standard setting. Each crystal was relaxed beforehand in r²SCAN+rVV10 in VASP. The learned potential PET-MAD ranked its faces and endings, and with D3 chose the arrangement, and but for magnetic metals and some other magnets set the film's thinning and inner displacements and each slab's far face, which DFT holds as they are. r²SCAN+rVV10 in our DFT code (PAW, 480 eV, dipole correction) relaxed up to 6 Å on each side of the interface, and the same atoms of each slab alone, for up to three pairs of endings. The values are those of the pair with the highest work of separation less the cost of its two cuts, which is the potential's less what the bare slabs gain in DFT. Band edges are those of the unstrained bulk crystals in HSE06, plus any spin–orbit shift from r²SCAN in VASP, lined up by the atoms' potentials in each slab's middle, and followed to the interface along any field there.", "check_against_measurements": {"summary": "The barriers were compared with published measurements on 249 pairs, whatever face was measured and with a pair's two barriers related by its measured gap, and were 0.45 eV off for electrons and 0.53 for holes (root mean square), with the largest misses on wide gaps. Their differences between two substrates under one metal beat predicting none, though for electrons only narrowly without the gaps of over 5 eV, but those between two metals on one substrate didn't: they were 0.44 eV off against 0.38, though 70% of those measured at 0.2 eV or more had the right sign. The works were compared with those of 62 pairs, mostly from liquid drops on ceramics or glass and then raised by 28% (the median by which the solid metals' calculated surface energies exceed their liquids' measured surface tensions), and were 0.76 J/m² too high on average, most of all on nitrides, SiC and diamond, and their differences were worse than predicting none (1.04 against 0.54 J/m²). The dipole is unchecked. Where two metals' barriers were calculated to differ by 0.65 eV or more, the measured difference was typically a third of that, so a ranking of metals is the calculation's, and may not hold in real contacts. The 25 electron barriers that were calculated at 0.6 eV or less, with 1.5 eV or more for holes, were 0.5 eV too low on average. About a fifth of the library was added after this comparison: most of its magnets, ordered alloys and semimetals, every crystal of over 24 atoms, and those with Pr, Nd or a noble gas. Eleven electron barriers with those metals, seven of them Cr's, were then 0.77 eV off, or 0.43 without Cr on BN, which was 2.2 eV too low. Three more were stopped unfinished.", "properties": {"electron barrier": {"bar": "missed, with an error in a change of substrate of 0.63 eV, against a bar of 0.40 and 1.31 for predicting no change", "least_change_taken_as_resolved": "0.65 eV"}, "hole barrier": {"bar": "missed, with an error in a change of substrate of 0.80 eV, against a bar of 0.40 and 1.71 for predicting no change", "least_change_taken_as_resolved": "0.8 eV"}}, "failed": {"a barrier's change between two metals on one substrate": "an error of 0.44 eV, against a bar of 0.40 and 0.38 for predicting no change", "work of separation": "an error in a change of 1.04 J/m², against a bar of 0.45 and 0.54 for predicting no change"}}, "known_limit": "Against measurements of liquid metals on crystals with a gap, this method's works of separation did worse than predicting no change. They are those of ideal, clean faces, and can be many times the measured ones, above all on diamond, SiC and nitrides.", "warnings": ["Nothing tests how far the two crystals would react in time, or whether this interface could be grown. Other faces, endings or oxygen contents can give very different values."], "caution": "Some of these results are doubtful; see the notes after them.", "substrate": {"formula": "LaTaO4", "space_group": "P2_1/c", "lattice_lengths_A": [7.617, 5.561, 7.799], "face": "(011)", "cells_in_the_ending": 1, "outer_planes_before_relaxing": "O₂, Ta at 0.9 Å, LaO at 1.3 Å, O₄ at 2.0 Å (the cut goes through a plane of LaTaO₃, and leaves it partly filled, with O₂)", "on_the_relaxed_bare_face": "each element's outermost atom lies at a depth of 0.0 Å for O, 1.2 Å for Ta and 1.3 Å for La", "hse06_gap_eV": 5.0, "r2scan_rvv10_gap_without_spin_orbit_coupling_eV": 3.98, "spin_orbit_coupling_included": true, "bare_ionisation_energy_eV": 8.15, "bare_electron_affinity_eV": 3.15}, "film": {"formula": "TiSi", "space_group": "Pnma", "lattice_lengths_A": [6.5, 3.627, 4.988], "face": "(001)", "cells_in_the_ending": 1, "outer_planes_before_relaxing": "TiSi, TiSi at 1.2 Å, TiSi at 2.5 Å", "on_the_relaxed_bare_face": "each element's outermost atom lies at a depth of 0.0 Å for Si and 0.1 Å for Ti", "note": "The lattice lengths are the unstrained crystal's, and the bare levels the strained film's.", "bare_work_function_eV": 3.96}, "fit": "3 cells of TiSi(001) on 1 of LaTaO₄(011), with [110] along [100], in 72.0 Å² and 180 atoms; the film is strained by +4.7% and −2.7% in the plane and −0.3% along its normal", "values": {"electron_barrier_eV": 0.95, "hole_barrier_eV": 4.05, "work_of_separation_J_per_m2": 1.31, "shortest_distance_across_A": 1.71, "interface_dipole_eV": -0.15}, "standard_errors": {}, "definitions": {"electron_barrier_eV": "The substrate's conduction edge less the Fermi level.", "hole_barrier_eV": "The Fermi level less the substrate's valence edge.", "work_of_separation_J_per_m2": "The energy to part the interface into two relaxed slabs, with the film still strained.", "shortest_distance_across_A": "The shortest distance between an atom of the substrate and one of the film.", "interface_dipole_eV": "How far joining raises the film's levels against the substrate's, from where a common vacuum level puts them."}, "search": ["the learned potential PET-MAD, with D3's dispersion, relaxed 32 placings, and has a work of separation of 1.42 J/m² for this one", "LaTaO₄ ends, before relaxing and in one cell of its face, in O₂, Ta at 0.9 Å, LaO at 1.3 Å, O₄ at 2.0 Å (the cut goes through a plane of LaTaO₃, and leaves it partly filled, with O₂)", "TiSi ends, before relaxing and in one cell of its face, in TiSi, TiSi at 1.2 Å, TiSi at 2.5 Å"], "other_endings": [], "bonding": "shortest distance across 1.71 Å (Si–O, the film's atom first); contacts within 1.17 times their covalent radii and 0.7 Å of both atoms' shortest: Si–O 1.4 per nm² at 1.71 Å, Ti–O 4.2 per nm² at 1.89–2.11 Å, Si–Ta 1.4 per nm² at 2.81 Å, Si–La 1.4 per nm² at 3.21 Å, Ti–La 1.4 per nm² at 3.85 Å", "structure": {"cell_A": [[7.617, 0.0, 0.0], [1.545, 9.453, 0.0], [0.0, 0.0, 50.4]], "symbols": "O O Ta O La O O O O La O Ta Ta O La O O O O La O O O Ta Ta O O O La O O O O La O Ta Ta O La O O O O La O O O Ta Ta O O O La O O O O La O Ta Ta O La O O O O La O O O Ta Ta O O O La O O O O La O Ta Ta O La O O O O La O O O Ta Ta O O O La O O O O La O Ta Ta O La O O O O La O Ta O O Ti Si Si Ti Ti Si Si Ti Ti Si Si Ti Ti Si Si Ti Ti Si Si Ti Ti Si Si Ti Ti Si Si Ti Ti Si Si Ti Ti Si Si Ti Ti Si Si Ti Ti Si Si Ti Ti Si Si Ti Ti Si Si Ti Ti Si Si Ti Ti Si Si Ti", "substrate_atoms": 120, "positions_from_the_learned_potential_A": [[2.59, 9.06, 7.45], [7.24, 8.97, 7.98], [8.91, 9.39, 8.66], [3.9, 1.98, 8.84], [4.99, 9.18, 8.76], [5.71, 4.22, 9.63], [6.92, 1.79, 9.23], [1.58, 0.62, 9.8], [1.86, 5.35, 9.36], [1.68, 2.91, 9.83], [8.93, 8.07, 10.07], [5.26, 2.49, 10.08], [8.61, 6.22, 10.73], [4.95, 0.42, 10.84], [4.6, 5.6, 11.12], [3.67, 3.3, 11.09], [4.6, 7.98, 10.97], [6.84, 6.83, 11.34], [8.17, 4.48, 11.5], [2.68, 9.13, 11.89], [2.32, 6.58, 11.98], [1.3, 2.05, 12.09], [6.04, 2.72, 12.03], [6.16, 8.57, 12.18], [7.66, 3.19, 12.97], [7.76, 9.01, 13.19], [3.34, 0.18, 13.13], [4.13, 4.98, 13.32], [3.63, 2.59, 13.39], [5.71, 7.24, 13.92], [6.99, 4.8, 13.97], [1.68, 3.71, 14.07], [2.46, 8.55, 14.22], [1.75, 6.11, 14.31], [7.32, 1.87, 14.39], [5.31, 5.45, 14.75], [6.94, 0.0, 15.05], [4.93, 3.59, 15.41], [4.43, 8.8, 15.5], [3.72, 6.36, 15.58], [2.95, 1.74, 15.73], [5.27, 0.65, 15.83], [8.09, 7.68, 15.88], [0.98, 2.88, 16.36], [0.51, 0.45, 16.49], [1.29, 5.24, 16.58], [6.04, 5.94, 16.59], [4.54, 2.26, 16.85], [7.71, 6.47, 17.45], [6.21, 2.79, 17.71], [3.35, 3.49, 17.72], [4.12, 8.28, 17.81], [3.66, 5.85, 17.94], [4.16, 1.05, 18.42], [6.99, 8.08, 18.47], [1.68, 6.99, 18.57], [0.91, 2.37, 18.72], [1.75, 9.39, 18.8], [7.32, 5.14, 18.89], [5.31, 8.73, 19.25], [6.94, 3.28, 19.55], [4.93, 6.86, 19.91], [2.89, 2.62, 19.99], [2.18, 0.18, 20.08], [2.95, 5.02, 20.23], [5.27, 3.93, 20.33], [6.55, 1.5, 20.38], [8.59, 6.16, 20.86], [8.13, 3.72, 20.99], [8.9, 8.52, 21.08], [6.04, 9.21, 21.09], [4.54, 5.53, 21.35], [6.17, 0.29, 21.94], [6.21, 6.07, 22.21], [3.35, 6.76, 22.22], [2.58, 2.1, 22.31], [3.66, 9.12, 22.44], [4.16, 4.32, 22.92], [5.44, 1.89, 22.97], [0.14, 0.8, 23.07], [8.53, 5.64, 23.21], [7.82, 3.2, 23.3], [7.32, 8.41, 23.38], [3.77, 2.54, 23.74], [6.94, 6.55, 24.05], [3.39, 0.68, 24.41], [2.89, 5.89, 24.49], [2.18, 3.45, 24.58], [2.95, 8.29, 24.73], [5.27, 7.2, 24.82], [6.55, 4.77, 24.87], [8.62, 9.41, 25.38], [8.1, 7.01, 25.51], [7.38, 2.36, 25.57], [4.49, 3.0, 25.61], [4.58, 8.8, 25.83], [6.14, 3.48, 26.5], [6.31, 9.28, 26.63], [1.83, 0.51, 26.76], [2.36, 5.61, 26.91], [1.99, 2.86, 26.83], [4.12, 7.56, 27.37], [5.5, 5.23, 27.45], [7.72, 4.07, 27.66], [8.67, 8.73, 27.8], [7.7, 6.44, 27.74], [5.94, 2.12, 27.85], [3.77, 5.75, 28.13], [5.46, 0.14, 28.54], [3.43, 3.84, 28.4], [3.13, 9.08, 29.11], [3.21, 6.56, 29.76], [1.42, 1.94, 29.14], [3.77, 1.01, 29.07], [6.4, 7.93, 29.03], [7.17, 3.09, 29.9], [6.64, 0.63, 30.08], [3.13, 2.65, 30.01], [4.9, 3.44, 30.37], [1.81, 4.25, 30.39], [1.65, 1.58, 42.85], [6.82, 2.31, 42.95], [2.06, 3.94, 42.01], [4.66, 3.25, 41.8], [7.62, 2.78, 40.5], [2.58, 2.09, 40.48], [5.36, 3.66, 39.39], [2.79, 4.35, 39.36], [1.82, 1.67, 38.06], [6.86, 2.36, 38.0], [2.04, 3.94, 36.93], [4.6, 3.24, 36.9], [7.63, 2.74, 35.58], [2.57, 2.08, 35.53], [5.4, 3.67, 34.56], [2.81, 4.37, 34.43], [1.85, 1.63, 33.14], [6.91, 2.37, 33.04], [1.91, 3.87, 32.08], [4.58, 3.14, 32.24], [7.25, 4.73, 42.85], [4.8, 5.47, 42.95], [7.66, 7.09, 42.01], [2.64, 6.4, 41.8], [5.59, 5.93, 40.5], [8.17, 5.24, 40.48], [3.34, 6.81, 39.39], [8.38, 7.5, 39.36], [7.41, 4.82, 38.06], [4.83, 5.51, 38.0], [7.63, 7.09, 36.93], [2.6, 6.4, 36.84], [5.56, 5.96, 35.58], [8.15, 5.23, 35.55], [3.33, 6.83, 34.37], [8.38, 7.49, 34.4], [7.38, 4.88, 33.21], [4.85, 5.53, 33.0], [7.67, 7.01, 31.9], [2.54, 6.33, 31.76], [5.22, 7.88, 42.85], [2.77, 8.62, 42.95], [4.09, 0.79, 42.01], [6.69, 0.1, 41.8], [3.57, 9.08, 40.5], [6.15, 8.39, 40.48], [7.39, 0.51, 39.39], [4.81, 1.2, 39.36], [5.39, 7.98, 38.06], [2.81, 8.66, 38.0], [4.06, 0.78, 36.93], [6.65, 0.09, 36.86], [3.55, 9.07, 35.53], [6.14, 8.39, 35.53], [7.39, 0.48, 34.43], [4.81, 1.2, 34.43], [5.48, 7.96, 33.1], [2.83, 8.65, 32.82], [3.93, 0.74, 31.98], [6.48, 0.08, 31.92]], "relaxed_positions_A": [[2.59, 9.06, 7.45], [7.24, 8.97, 7.98], [8.91, 9.39, 8.66], [3.9, 1.98, 8.84], [4.99, 9.18, 8.76], [5.71, 4.22, 9.63], [6.92, 1.79, 9.23], [1.58, 0.62, 9.8], [1.86, 5.35, 9.36], [1.68, 2.91, 9.83], [8.93, 8.07, 10.07], [5.26, 2.49, 10.08], [8.61, 6.22, 10.73], [4.95, 0.42, 10.84], [4.6, 5.6, 11.12], [3.67, 3.3, 11.09], [4.6, 7.98, 10.97], [6.84, 6.83, 11.34], [8.17, 4.48, 11.5], [2.68, 9.13, 11.89], [2.32, 6.58, 11.98], [1.3, 2.05, 12.09], [6.04, 2.72, 12.03], [6.16, 8.57, 12.18], [7.66, 3.19, 12.97], [7.76, 9.01, 13.19], [3.34, 0.18, 13.13], [4.13, 4.98, 13.32], [3.63, 2.59, 13.39], [5.71, 7.24, 13.92], [6.99, 4.8, 13.97], [1.68, 3.71, 14.07], [2.46, 8.55, 14.22], [1.75, 6.11, 14.31], [7.32, 1.87, 14.39], [5.31, 5.45, 14.75], [6.94, 0.0, 15.05], [4.93, 3.59, 15.41], [4.43, 8.8, 15.5], [3.72, 6.36, 15.58], [2.95, 1.74, 15.73], [5.27, 0.65, 15.83], [8.09, 7.68, 15.88], [0.98, 2.88, 16.36], [0.51, 0.45, 16.49], [1.29, 5.24, 16.58], [6.04, 5.94, 16.59], [4.54, 2.26, 16.85], [7.71, 6.47, 17.45], [6.21, 2.79, 17.71], [3.35, 3.49, 17.72], [4.12, 8.28, 17.81], [3.66, 5.85, 17.94], [4.16, 1.05, 18.42], [6.99, 8.08, 18.47], [1.68, 6.99, 18.57], [0.91, 2.37, 18.72], [1.75, 9.39, 18.8], [7.32, 5.14, 18.89], [5.31, 8.73, 19.25], [6.94, 3.28, 19.55], [4.93, 6.86, 19.91], [2.89, 2.62, 19.99], [2.18, 0.18, 20.08], [2.95, 5.02, 20.23], [5.27, 3.93, 20.33], [6.55, 1.5, 20.38], [8.59, 6.16, 20.86], [8.13, 3.72, 20.99], [8.9, 8.52, 21.08], [6.04, 9.21, 21.09], [4.54, 5.53, 21.35], [6.17, 0.29, 21.94], [6.21, 6.07, 22.21], [3.35, 6.76, 22.22], [2.58, 2.1, 22.31], [3.66, 9.12, 22.44], [4.16, 4.32, 22.92], [5.44, 1.89, 22.97], [0.14, 0.8, 23.07], [8.53, 5.64, 23.21], [7.82, 3.2, 23.3], [7.32, 8.41, 23.38], [3.77, 2.54, 23.74], [6.94, 6.55, 24.05], [3.39, 0.68, 24.41], [2.89, 5.89, 24.49], [2.18, 3.45, 24.58], [2.95, 8.29, 24.73], [5.27, 7.2, 24.82], [6.55, 4.77, 24.87], [8.63, 9.41, 25.41], [8.11, 7.0, 25.5], [7.38, 2.36, 25.57], [4.49, 3.03, 25.6], [4.56, 8.79, 25.85], [6.15, 3.48, 26.5], [6.31, 9.26, 26.62], [1.82, 0.52, 26.75], [2.39, 5.57, 26.9], [2.01, 2.87, 26.86], [4.1, 7.56, 27.37], [5.49, 5.22, 27.46], [7.71, 4.08, 27.67], [8.66, 8.73, 27.79], [7.7, 6.45, 27.73], [5.93, 2.11, 27.84], [3.76, 5.73, 28.15], [5.42, 0.13, 28.54], [3.43, 3.83, 28.46], [3.06, 9.08, 29.11], [3.15, 6.57, 29.76], [1.41, 1.97, 29.1], [3.76, 1.01, 29.05], [6.39, 7.91, 29.02], [7.14, 3.05, 29.9], [6.63, 0.62, 30.06], [3.09, 2.61, 30.07], [4.84, 3.51, 30.45], [1.84, 4.27, 30.47], [1.67, 1.6, 42.91], [6.83, 2.34, 43.01], [2.08, 3.96, 42.07], [4.68, 3.27, 41.86], [7.63, 2.8, 40.56], [2.59, 2.11, 40.54], [5.38, 3.68, 39.45], [2.8, 4.37, 39.42], [1.83, 1.7, 38.12], [6.87, 2.38, 38.06], [2.05, 3.96, 36.99], [4.63, 3.26, 36.96], [7.64, 2.77, 35.62], [2.6, 2.11, 35.57], [5.41, 3.69, 34.6], [2.79, 4.4, 34.46], [1.88, 1.63, 33.18], [6.92, 2.42, 33.03], [1.83, 3.84, 32.13], [4.58, 3.12, 32.28], [7.26, 4.75, 42.91], [4.81, 5.49, 43.01], [7.67, 7.12, 42.07], [2.65, 6.42, 41.86], [5.61, 5.95, 40.56], [8.19, 5.26, 40.54], [3.35, 6.83, 39.45], [8.4, 7.52, 39.42], [7.43, 4.85, 38.12], [4.85, 5.53, 38.06], [7.64, 7.11, 36.99], [2.62, 6.42, 36.9], [5.55, 5.98, 35.62], [8.16, 5.25, 35.6], [3.31, 6.86, 34.4], [8.37, 7.52, 34.42], [7.35, 4.95, 33.25], [4.79, 5.54, 33.04], [7.66, 7.06, 31.91], [2.5, 6.32, 31.75], [5.24, 7.9, 42.91], [2.79, 8.64, 43.01], [4.1, 0.81, 42.07], [6.7, 0.12, 41.86], [3.58, 9.1, 40.56], [6.16, 8.41, 40.54], [7.4, 0.53, 39.45], [4.83, 1.22, 39.42], [5.4, 8.0, 38.12], [2.82, 8.68, 38.06], [4.08, 0.81, 36.99], [6.67, 0.11, 36.91], [3.57, 9.09, 35.56], [6.15, 8.41, 35.56], [7.4, 0.51, 34.45], [4.84, 1.22, 34.46], [5.49, 7.96, 33.14], [2.8, 8.65, 32.8], [3.92, 0.73, 31.99], [6.48, 0.12, 31.93]], "largest_force_eV_per_A": 0.063}, "notes_on_the_results": {"warnings": ["LaTaO₄'s bare levels, and so the dipole, are those of its partly filled plane, and may be far from a real surface's. So may the line-up, where the crystals hardly bond.", "The joined cell has rearranged, moving an atom of O in LaTaO₄ by 1.2 Å, and another search could end elsewhere."]}, "run_times": ["structure search with the learned potential PET-MAD and D3 (180 atoms): 365 s on 16 vCPUs (Intel Xeon).", "r²SCAN+rVV10 potentials and edges of a bulk crystal in our DFT code (24 atoms): 8 s on 16 vCPUs (AMD EPYC).", "HSE06 band edges of a bulk crystal in our DFT code (24 atoms): 14 s on 60 vCPUs (AMD EPYC).", "r²SCAN+rVV10 relaxation of a slab in our DFT code, 3 runs (60 to 180 atoms): 102 to 918 s each on 16 vCPUs (Intel Xeon).", "r²SCAN+rVV10 single point of a slab in our DFT code, 3 runs (60 to 180 atoms): 40 to 399 s each on 16 vCPUs (AMD EPYC, Intel Xeon)."]}